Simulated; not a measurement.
{"property": "ideal shear strength", "host": "SnS2", "host_structure": "1T", "load": "shear on (0 0 0 1) along [1 -1 0 0]", "series": ["Ideal strengths of 1T-SnS2", "The ideal strength of 1T crystals in shear on (0 0 0 1) along [1 -1 0 0]"], "definition": "The crystal's (0 0 0 1) planes, whose normal is z, are sheared evenly towards [1 -1 0 0], which is x, with its atoms and the other five stresses relaxed. The ideal strength is the first peak of the true stress against the engineering strain, along a path that keeps the cell's periodicity and the symmetry that the load leaves. It is an upper bound for a crystal with no defects, and real ones usually fail far below it.", "method": "r²SCAN+rVV10, rev-vdW-DF2 and optB88-vdW each relaxed the crystal and followed its own path, in VASP 6.6.1 (a patched build), in a cell of 3 atoms with 1,944 k-points and Gaussian smearing of 0.1 eV. All values are from plane waves to 600 eV and the PAW datasets Sn_d_GW and S_h. Stresses were corrected for the basis's Pulay stress. An optimiser of ours relaxed whatever the load's symmetry leaves free, until what was left should change the stress by about 1% or 0.02 GPa, though a point, even the peak, can be some 6% high where the crystal is about to give way. The highest point was then nudged, within that symmetry, and relaxed again more tightly. A fall of under 2% or 0.03 GPa isn't counted as a peak. The peak is the highest calculated point, so its strain can be off by half a step, and its stress can be about 2% low. The runs had no spin. r²SCAN+rVV10's path was tested near its highest stress, and further back if it was unstable there. The test took the phonons by finite displacements (Phonopy), at the 12 wavevectors of a supercell of 36 atoms with 24 k-points, and long waves in every direction from the elastic constants under that stress. It misses instabilities at other wavevectors, and any that has healed by that strain. Wavevectors are in the conventional cell's reciprocal vectors. Gaps are those on the k-mesh. There is no spin–orbit coupling, zero-point motion or temperature.", "known_errors": "On the cases calculated so far, the main method missed its check against published measurements, most of them taken from abstracts or at second hand: a crystal's lowest limit in shear differed from the stress at an indenter's first pop-in by 38% (1.9 GPa) at the median of 22 crystals, and was the higher in 12, and the order was right in 83% of the pairs whose measurements differ by over 30%. In a sample of cases, a finer k-mesh with less smearing moved most peaks by under 1%, but several metals' by up to 7%. Where a curve pauses, the mesh can also decide whether that pause counts as the first peak, and so change the value severalfold. Single points in a second code, our DFT code, on the same structures gave most peak stresses within 2%, and all over 1 GPa within 6%. ", "peak_stress_GPa": {"r2SCAN+rVV10": 0.38}, "strain_at_the_peak_percent": {"r2SCAN+rVV10": 8.0, "rev-vdW-DF2": 8.8, "optB88-vdW": 8.8}, "how_the_path_ends": {"r2SCAN+rVV10, rev-vdW-DF2 and optB88-vdW": "The stress passes through a smooth peak."}, "earlier_instability": "In r²SCAN+rVV10 no tested phonon or long wave is clearly unstable at a strain of 7.0%, where the stress is 98% of its highest.", "peak_stress_over_modulus_under_this_load_r2SCAN+rVV10": 0.039, "unstrained_crystal": {"space_group": "P-3m1 (164)", "conventional_cell_to_which_the_indices_refer": {"r2SCAN+rVV10": {"a_ang": 3.663, "c_ang": 5.958, "gamma": 120.0}, "rev-vdW-DF2": {"a_ang": 3.687, "c_ang": 5.882, "gamma": 120.0}, "optB88-vdW": {"a_ang": 3.71, "c_ang": 5.908, "gamma": 120.0}}, "modulus_under_this_load_from_the_elastic_constants_r2SCAN+rVV10_GPa": 9.7, "the_same_from_a_parabola_through_the_path's_first_three_points_r2SCAN+rVV10_GPa": 9.6, "structure_r2SCAN+rVV10": {"cell_ang": [[3.172, 1.831, 0.0], [-3.172, 1.831, 0.0], [0.0, 0.0, 5.958]], "atoms_ang": ["Sn 0.000 0.000 0.000", "S -1.057 1.831 1.464", "S 1.057 1.831 4.494"]}}, "path_r2SCAN+rVV10": {"columns": ["strain_percent", "stress_GPa", "energy_meV_per_atom", "volume_change_percent", "strain_along_z_percent", "the_Sn–S_bond_that_stretches_most_ang", "space_between_layers_ang", "gap_eV"], "rows": ["0.0 | 0.0 | 0.0 | 0.0 | 0.0 | 2.572 | 3.029 | 1.73", "1.4 | 0.12 | 0.1 | 0.0 | 0.0 | 2.574 | 3.031 | 1.73", "3.5 | 0.26 | 0.7 | 0.2 | 0.2 | 2.577 | 3.043 | 1.73", "5.2 | 0.34 | 1.5 | 0.5 | 0.5 | 2.578 | 3.059 | 1.74", "6.1 | 0.36 | 1.9 | 0.6 | 0.7 | 2.579 | 3.069 | 1.74", "7.0 | 0.37 | 2.4 | 0.8 | 0.8 | 2.578 | 3.079 | 1.74", "8.0 | 0.38 | 2.9 | 1.0 | 1.0 | 2.579 | 3.09 | 1.73", "8.6 | 0.37 | 3.2 | 1.1 | 1.2 | 2.579 | 3.099 | 1.72", "9.2 | 0.36 | 3.6 | 1.2 | 1.3 | 2.578 | 3.108 | 1.71", "10.5 | 0.35 | 4.2 | 1.4 | 1.5 | 2.579 | 3.117 | 1.68", "14.0 | 0.25 | 5.7 | 1.9 | 2.1 | 2.577 | 3.151 | 1.61"]}, "tests_of_stability_r2SCAN+rVV10": {"columns": ["strain_percent", "lowest_phonon", "stiffness_of_the_softest_long_wave_GPa"], "rows": ["7.0 | 1.66 THz at q = (0.167, -0.333, 0.5) | 0.4"]}, "path_rev-vdW-DF2_strain_percent_and_stress_GPa": "0.0 0.0; 1.4 0.13; 3.5 0.28; 7.0 0.42; 8.8 0.43; 10.5 0.43; 14.0 0.31", "path_optB88-vdW_strain_percent_and_stress_GPa": "0.0 0.0; 1.4 0.13; 3.5 0.28; 7.0 0.4; 8.8 0.42; 9.6 0.41; 10.5 0.4; 14.0 0.31", "at_the_highest_stress_r2SCAN+rVV10": {"space_group": "C2/m (12)", "stresses_xx_yy_zz_yz_xz_xy_GPa_tension_positive": [0.0, 0.0, 0.0, 0.0, 0.38, 0.0], "bonds_in_the_cell_with_their_lengths_unstrained_and_here_ang": ["2 Sn–S: 2.57 to 2.58", "4 Sn–S: 2.57 to 2.57"], "structure": {"cell_ang": [[3.167, 1.833, 0.0], [-3.167, 1.833, 0.0], [0.477, 0.0, 6.02]], "atoms_ang": ["Sn 0.000 0.000 0.000", "S -1.045 1.833 1.465", "S 1.522 1.833 4.555"]}}, "run_times": ["r²SCAN+rVV10 relaxation of the crystal, in VASP (3 atoms): 1,104 s on 16 vCPUs (Intel Xeon).", "r²SCAN+rVV10 relaxations along the path, in VASP, 2 runs (3 atoms): 1,125 to 1,228 s each on 16 vCPUs (AMD EPYC).", "r²SCAN+rVV10 phonons and stiffness of the unstrained crystal, in VASP (24 atoms): 2,078 s on 32 vCPUs (AMD EPYC).", "r²SCAN+rVV10 phonons and stiffness of the strained crystal, in VASP (36 atoms): 4,960 s on 32 vCPUs (AMD EPYC).", "rev-vdW-DF2 relaxation of the crystal, in VASP (3 atoms): 253 s on 16 vCPUs (AMD EPYC).", "rev-vdW-DF2 relaxations along the path, in VASP (3 atoms): 1,036 s on 16 vCPUs (AMD EPYC).", "optB88-vdW relaxation of the crystal, in VASP (3 atoms): 255 s on 16 vCPUs (AMD EPYC).", "optB88-vdW relaxations along the path, in VASP (3 atoms): 1,037 s on 16 vCPUs (AMD EPYC)."]}